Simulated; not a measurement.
{"property": "nucleation of a metal on a surface: a small cluster, flat against heaped", "metal": "Rh", "atoms": 5, "substrate": "Ru(0001), with a quarter layer of O in hcp hollows (2×2)", "series": ["Rh clusters on Ru(0001), with a quarter layer of O in hcp hollows (2×2), by the number of atoms", "Clusters of 5 atoms on Ru(0001), with a quarter layer of O in hcp hollows (2×2), by the metal", "Clusters of 5 Rh atoms, by the substrate"], "slab": "The slab was cut from the bulk crystal, with 4 atomic layers. The lowest 2 are held at the bulk's places. Its cell has 68 atoms.", "method": "Plane-wave PAW DFT, with a dipole correction, a 3×3 k-mesh and 0.15 eV of Gaussian smearing, from which the energies are extrapolated to none. r²SCAN+rVV10 (cutoff 570 eV) chose the structures. RPBE (510 eV) and PBEsol (510 eV) relaxed those again wherever they give a value, with no wider search. All are on r²SCAN+rVV10's lattice. In the DFT code each final energy had a search for lower electronic states with collinear spins, which doesn't try every magnetic order. There is no spin–orbit, zero-point or thermal term, and no vibrations were calculated. The free atom is in each method's lowest state, which needn't be the real atom's.", "search": "The learned potentials PET-MAD-S v1.6.0 and PET-OMat-S v1.0.0 (with D3) and a third one relaxed 470 random, grown and altered starts, and any that split or came within 4.3 Å of its periodic image was dropped. r²SCAN+rVV10 at 450 eV on a 2×2 k-mesh shifted off Γ began to relax 24 of their low structures, and went on with 4, of which 3 had the full settings. A potential also chose some of the relaxations' steps, but every structure here ends on DFT's own forces (at most 0.06 eV/Å, or 0.08 in the other relaxed methods).", "definitions": "A cluster is heaped if an atom sits on top of others, or stands over 1.2 Å above one and clearly further from the slab, so an upright one counts. Any other is called flat, and can be tilted, puckered or even three-dimensional. Either may be a saddle. One under which a bond of the slab has parted counts apart, as reacted. Reactions, alloying and defects weren't searched for. But for their difference, the energies are of the lower of flat and heaped, and a positive binding is a gain.", "known_errors": "This method missed our own marks against measurements. In r²SCAN+rVV10, dimers' binding on metals had a median error of 47% (0.09 eV; always guessing the measured median gives 34%), too strong in 6 of 14, with the right sign in 10 of 11 changes over 0.1 eV. Lone atoms' binding, nearly all on metals, had a median error of 26% (0.53 eV; always guessing the measured median gives 15%), too strong in 21 of 26, with the right sign in 48 of 62 changes over 0.1 eV. Whether the flat cluster of six is the lower gave the observed wetting in 50 of 59 pairs, and wrongly said 'wets' in 9 and 'does not wet' in 0, while guessing that metals alone are wetted gets 50. No nitride, silica or passivated face was among these. A search of twice the effort from another seed, on 25 random pairs of this sort, ended over 0.1 eV lower for 8 of 129 structures and as much higher for 1 (by at most 1.2 eV, or 11% of that one's binding against free atoms). It found 6 forms that the first hadn't, and missed 3. With a denser mesh (and a metal one layer thicker) or a wider sheet, the binding per atom of 12 clusters of four against free atoms moved by at most 0.09 eV (2%). Heaped less flat moved by at most 0.11 eV (10% of its mean size), but for one case whose new search missed the lowest heap, by 2.0 eV.", "doubts": ["Some of these results are doubtful; see the notes after them."], "energies_eV": {"heaped less flat, for the whole cluster (positive if flat is lower)": {"r²SCAN+rVV10": 1.12, "PBEsol": 1.09}, "binding per atom, against lone adatoms": {"r²SCAN+rVV10": 0.64, "RPBE": 0.52, "PBEsol": 0.69}, "binding of the last atom, against a lone adatom": {"r²SCAN+rVV10": 0.94, "RPBE": 0.74, "PBEsol": 1.16}, "energy per atom over the bulk metal": {"r²SCAN+rVV10": 1.09, "RPBE": 0.98, "PBEsol": 1.11}, "binding per atom, against free atoms": {"r²SCAN+rVV10": 4.7, "RPBE": 4.0, "PBEsol": 5.56}, "binding against two clusters, of 3 and 2 atoms": {"r²SCAN+rVV10": 0.95, "RPBE": 0.76, "PBEsol": 1.2}}, "agreement_on_the_sign": {"heaped less flat, for the whole cluster (positive if flat is lower)": "all 2 methods agree", "binding per atom, against lone adatoms": "all 3 methods agree"}, "changes_of_form": ["In RPBE the heaped cluster reacted with the surface."], "reacted_over_the_lowest_intact_in_r²SCAN+rVV10_eV": -1.0, "structures_in_r²SCAN+rVV10": {"surface_cell_ang": [[10.79, 0.0], [-5.39, 9.34]], "flat": {"shape": "planar", "raised_atoms": 0, "distances_between_neighbours_ang": [2.48, 2.48, 2.49, 2.6, 2.6, 2.61, 2.61], "each_atom's_nearest_in_the_slab_ang": ["O 2.10", "Ru 2.56, Ru 2.56, Ru 2.64", "O 2.06", "Ru 2.56, Ru 2.56, Ru 2.64", "O 2.06"], "heights_over_the_clean_slab's_highest_atom_but_H_ang": [1.04, 1.01, 1.02, 1.01, 1.02], "largest_move_of_a_slab_atom_but_H_ang": 0.21, "bader_charge_e": 0.21, "atoms'_Hirshfeld_moments_muB": [0.0, 0.0, 0.0, 0.0, 0.0], "moment_of_the_cell_muB": 0.0, "work_function_eV": 4.52, "binding_within_the_cluster_lifted_off_and_frozen_eV": 11.13, "binding_of_that_frozen_cluster_to_the_slab_eV": 12.36, "distance_to_its_periodic_image_ang": 5.6, "atoms_from_its_middle_ang": ["Rh 0.00 0.83 0.02", "Rh 2.60 0.91 -0.01", "Rh 1.24 -1.32 0.00", "Rh -2.60 0.90 -0.01", "Rh -1.24 -1.32 0.00"], "nearest_slab_atoms_ang": ["O 2.79 -2.32 -0.92", "O -2.80 -2.32 -0.91", "O 0.00 2.69 -0.95", "Ru -1.43 1.71 -2.14", "Ru 1.43 1.71 -2.14", "Ru 2.72 -0.53 -2.13", "Ru -2.72 -0.53 -2.13", "Ru 0.00 -0.62 -2.14", "Ru 3.98 1.69 -2.12", "Ru -3.98 1.69 -2.12", "Ru -1.29 -3.01 -2.12", "Ru 1.29 -3.01 -2.12", "O 5.39 2.55 -0.99"]}, "heaped": {"shape": "three-dimensional", "raised_atoms": 1, "distances_between_neighbours_ang": [2.45, 2.45, 2.45, 2.55, 2.57, 2.57, 2.6, 2.6], "each_atom's_nearest_in_the_slab_ang": ["O 2.04", "O 2.01", "Ru 4.17", "Ru 2.57, Ru 2.57, Ru 2.63", "O 2.04"], "heights_over_the_clean_slab's_highest_atom_but_H_ang": [1.07, 1.07, 3.03, 1.02, 1.07], "largest_move_of_a_slab_atom_but_H_ang": 0.18, "bader_charge_e": 0.38, "atoms'_Hirshfeld_moments_muB": [0.6, 0.4, 1.0, 0.7, 0.6], "moment_of_the_cell_muB": 5.5, "work_function_eV": 4.26, "binding_within_the_cluster_lifted_off_and_frozen_eV": 12.13, "binding_of_that_frozen_cluster_to_the_slab_eV": 10.23, "distance_to_its_periodic_image_ang": 7.3, "atoms_from_its_middle_ang": ["Rh 1.28 -0.14 -0.38", "Rh 0.00 2.08 -0.38", "Rh 0.00 0.61 1.57", "Rh 0.00 -2.40 -0.43", "Rh -1.28 -0.14 -0.38"], "nearest_slab_atoms_ang": ["O 0.00 3.84 -1.35", "O 2.85 -0.97 -1.37", "O -2.85 -0.97 -1.37", "Ru 1.29 -1.79 -2.57", "Ru -1.29 -1.79 -2.57", "Ru 0.00 -3.98 -2.54", "Ru 0.00 0.62 -2.60", "Ru -1.43 2.92 -2.54", "Ru 1.43 2.92 -2.54", "Ru 2.72 0.69 -2.55", "Ru -2.72 0.69 -2.55"]}, "reacted": {"shape": "planar", "distances_between_neighbours_ang": [2.57, 2.58, 2.6, 2.61, 2.61, 2.61, 2.66], "each_atom's_nearest_in_the_slab_ang": ["Ru 2.55, Ru 2.59, Ru 2.63", "Ru 2.53, Ru 2.60, Ru 2.60", "Ru 2.54, Ru 2.59, Ru 2.61", "O 2.01", "Ru 2.53, Ru 2.54, Ru 2.77"], "heights_over_the_clean_slab's_highest_atom_but_H_ang": [0.94, 0.92, 0.92, 0.82, 0.99], "slab_bonds_parted": {"O–Ru": 2}, "largest_move_of_a_slab_atom_but_H_ang": 2.07, "bader_charge_e": -0.04, "atoms'_Hirshfeld_moments_muB": [0.4, 0.8, 0.4, 0.3, 0.5], "moment_of_the_cell_muB": 3.5, "work_function_eV": 4.5, "distance_to_its_periodic_image_ang": 5.6, "atoms_from_its_middle_ang": ["Rh 0.00 -0.89 0.02", "Rh -1.31 1.37 0.00", "Rh 2.57 -0.93 0.00", "Rh 1.35 1.33 -0.10", "Rh -2.61 -0.89 0.07"], "nearest_slab_atoms_ang": ["O 2.57 2.89 -0.47", "Ru -2.77 0.56 -1.99", "Ru -0.13 0.55 -2.08", "Ru -1.44 -1.73 -2.02", "Ru 2.68 0.49 -2.10", "Ru 1.24 3.03 -1.99", "Ru 1.25 -1.77 -2.06", "Ru -1.39 2.88 -2.11", "Ru 3.97 -1.72 -2.06", "Ru -4.11 -1.75 -2.10", "O 3.95 -3.36 -0.88", "O -1.42 -3.43 -0.90", "O -4.25 1.42 -0.88"]}}, "lone_adatom": {"binding_against_the_free_atom_eV": {"r²SCAN+rVV10": 4.06, "RPBE": 3.48, "PBEsol": 4.87}, "in_r²SCAN+rVV10": {"each_atom's_nearest_in_the_slab_ang": ["Ru 2.42, Ru 2.50, Ru 2.50"], "heights_over_the_clean_slab's_highest_atom_but_H_ang": [0.78], "largest_move_of_a_slab_atom_but_H_ang": 0.11, "bader_charge_e": 0.02, "atoms'_Hirshfeld_moments_muB": [0.6], "moment_of_the_cell_muB": 3.6, "work_function_eV": 4.79}}, "free_atom's_unpaired_electrons": {"r²SCAN+rVV10": 3.0, "RPBE": 3.0, "PBEsol": 3.0}, "bulk_metal_cohesive_energy_eV": {"r²SCAN+rVV10": 5.79, "RPBE": 4.99, "PBEsol": 6.67}, "clean_slab_in_r²SCAN+rVV10": {"work_function_eV": 5.3}, "other_runs": "Those of the lone adatom, the clean slab and the other references are in this pair's record of two atoms, and each smaller cluster's in its own.", "notes_on_the_results": {"doubts": ["With 4 Rh a learned potential gave a lower structure that came too near its periodic image, such as an endless chain, so a larger cell may hold a lower and longer shape.", "With 3, 4 and 5 Rh a reacted structure lies lower in r²SCAN+rVV10, so the intact ones that the energies use are only metastable.", "The program questioned the state or energy of the lone adatom in r²SCAN+rVV10 (unconfirmed_state) and the heaped cluster in r²SCAN+rVV10 (unconfirmed_state).", "The clean slab is magnetic in r²SCAN+rVV10, which may be an artefact, and the energies there include whatever of that magnetism the metal quenches."]}, "run_times": ["relaxations with a learned potential, and not DFT, 5 runs (73 atoms): 1 to 35 s each on one shared H100.", "search for a cluster's structures on the learned potential PET-MAD-S v1.6.0 (73 atoms): 696 s on 8 vCPUs (AMD EPYC).", "search for a cluster's structures on the learned potential PET-OMat-S v1.0.0 (73 atoms): 397 s on 8 vCPUs (AMD EPYC).", "r²SCAN+rVV10 points of a first look at a cluster, in the DFT code, 13 runs (73 atoms): 202 to 648 s each on 8 vCPUs (AMD EPYC, Intel Xeon).", "r²SCAN+rVV10 points of a first look at a cluster (first steps chosen on PET-OMat-S v1.0.0, corrected to them), in the DFT code, 7 runs (73 atoms): 186 to 605 s each on 8 vCPUs (AMD EPYC, Intel Xeon).", "r²SCAN+rVV10 points of a first look at a cluster (first steps chosen on PET-MAD-S v1.6.0, corrected to them), in the DFT code, 4 runs (73 atoms): 185 to 582 s each on 8 vCPUs (AMD EPYC, Intel Xeon).", "r²SCAN+rVV10 points that relax a cluster, with the search for lower states (first steps chosen on PET-OMat-S v1.0.0, corrected to them), in the DFT code (73 atoms): 1,465 s on 16 vCPUs (AMD EPYC).", "r²SCAN+rVV10 points that relax a cluster, with the search for lower states (first steps chosen on PET-MAD-S v1.6.0, corrected to them), in the DFT code (73 atoms): 3,203 s on 16 vCPUs (AMD EPYC).", "r²SCAN+rVV10 points that relax a cluster, with the search for lower states, in the DFT code (73 atoms): 2,008 s on 16 vCPUs (AMD EPYC).", "RPBE points that relax a cluster, with the search for lower states (first steps chosen on PET-OMat-S v1.0.0, corrected to them), in the DFT code (73 atoms): 359 s on 16 vCPUs (AMD EPYC).", "PBEsol points that relax a cluster, with the search for lower states (first steps chosen on PET-OMat-S v1.0.0, corrected to them), in the DFT code (73 atoms): 423 s on 16 vCPUs (Intel Xeon).", "r²SCAN+rVV10 single points of a cluster lifted off its slab, with the search for lower states, in the DFT code, 2 runs (5 atoms): 962 to 1,021 s each on 8 vCPUs (Intel Xeon).", "RPBE points that relax a cluster, with the search for lower states (first steps chosen on PET-MAD-S v1.6.0, corrected to them), in the DFT code (73 atoms): 2,709 s on 16 vCPUs (Intel Xeon).", "PBEsol points that relax a cluster, with the search for lower states (first steps chosen on PET-MAD-S v1.6.0, corrected to them), in the DFT code (73 atoms): 667 s on 16 vCPUs (AMD EPYC)."]}